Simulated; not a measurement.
{"series": "Competing phases: a (001) superlattice of perovskite SrTiO₃ and BaZrO₃, stress-free", "what_changes": "the number of planes of each", "about": "These values are gathered from the members' own records, and the series may have further members that aren't given here. A pair of members is compared in the methods that have both. The methods disagree on it if two put it in opposite orders, each by more than any stated margin, and it's otherwise too close to tell if one is within that margin. Signs are counted likewise. A percentage is null where the mean size is within the margin. Agreement between methods doesn't show that they're right.", "quantities": [{"quantity": "its energy over the compounds into which it could split, in meV per formula unit", "methods_and_checks": ["DFT in VASP at 0 K, in small ordered cells, from structures that the learned potential PET-MAD proposed. Each functional has its own relaxations, but for HSE06, which is on the r²SCAN+rVV10 structures. For such cells it has no check against measurements."], "members": [{"member": "3 and 1", "r²SCAN+rVV10": 117.9, "PBEsol": 96.3, "LDA": 109.2, "HSE06": 114.3}, {"member": "1 and 1", "r²SCAN+rVV10": 150.9, "PBEsol": 121.2, "LDA": 137.6, "HSE06": 140.4}, {"member": "2 and 2", "r²SCAN+rVV10": 142.0, "PBEsol": 115.9, "LDA": 137.5, "HSE06": 128.9}], "agreement": {"margin": 1.5, "all methods": {"on_each_member's_sign": {"agree": 3, "disagree": 0}, "on_each_pair's_order": {"agree": 2, "disagree": 0, "too_close_to_tell": 1}}, "PBEsol against r²SCAN+rVV10": {"on_each_member's_sign": {"agree": 3, "disagree": 0}, "on_each_pair's_order": {"agree": 3, "disagree": 0}, "mean_difference": -25.8, "mean_absolute_difference_as_percent_of_the_mean_size": 18.8, "mean_absolute_difference_in_changes_between_members_as_percent_of_their_mean_size": 24.5}, "LDA against r²SCAN+rVV10": {"on_each_member's_sign": {"agree": 3, "disagree": 0}, "on_each_pair's_order": {"agree": 2, "disagree": 0, "too_close_to_tell": 1}, "mean_difference": -8.83, "mean_absolute_difference_as_percent_of_the_mean_size": 6.5, "mean_absolute_difference_in_changes_between_members_as_percent_of_their_mean_size": 26.7}, "HSE06 against r²SCAN+rVV10": {"on_each_member's_sign": {"agree": 3, "disagree": 0}, "on_each_pair's_order": {"agree": 3, "disagree": 0}, "mean_difference": -9.07, "mean_absolute_difference_as_percent_of_the_mean_size": 6.6, "mean_absolute_difference_in_changes_between_members_as_percent_of_their_mean_size": 28.8}}}]}